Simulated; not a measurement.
{"title": "Ordered monolayers of R–COOH (R = 1H,1H,2H,2H-perfluorohexyl) on bare Cu₂O(111)", "method": "Plane-wave PAW DFT in VASP 6.6.1, at 0 K with no vibrations. rev-vdW-DF2 relaxed the structures, and r²SCAN+rVV10, optB88-vdW and BEEF-vdW are single points on those. The three vdW-DFs use VASP's recommended PAW datasets at 500 eV, and r²SCAN+rVV10 harder ones at 600 eV. The single points have real-space projectors, a dipole correction and on a metal a finer mesh of k-points than the relaxations. Smearing is Gaussian, of 0.15 eV on a metal and otherwise 0.03, and energies are extrapolated to none. At each density, rigid molecules with extended chains were packed from random starts, the learned potential PET-MAD-S with D3 relaxed and varied the best of those, and DFT relaxed the lowest few. The free molecule is the lowest of up to four conformers, with its chain extended. A second search on the potential began from the lowest arrangements of the heads and their protons that it had found with ethyl tails.", "known_errors": "This kind of calculation missed our marks against measured monolayers, each of which was compared at its measured density, or else at the one with the lowest energy per molecule. For 33 layers the change of work function was off by 0.5 to 0.6 eV (69 to 87%, by the functional), mostly too negative, which is about as poor as guessing one value. Only 8 of those were measured from a clean face, and there rev-vdW-DF2 was off by 0.4 eV (56%). The tilts of 22 were off by 23° (109%), mostly too large. The thicknesses of 13 were off by 18%, and the densities of 18 by 19%, both mostly too small. The energies are unchecked. A second, harder search of 55 random layers found a packing over 0.1 eV lower for 3 of them, by up to 0.3 eV (16%). It moved their changes of work function, which depend strongly on the packing, by about 0.14 eV (12%) on average, and by up to 1.6 eV. Finer k-points moved 16 layers' energies by at most 0.02 eV (0.3% on average). The layer is a perfect crystal with at most three molecules in its cell, on a flat face. So small a cell can space the heads unevenly, which overstates a layer's crowding. A real layer has disordered chains, domains and pinholes, and may rebuild the face, as thiolates do on Cu, Ag and Au by binding adatoms. The search started from the stated form of the head, with acidic protons free to move, so another form may be lower. No barrier to forming the layer, or to its falling apart, was calculated. The energies leave out the entropy that a gas loses on binding, and any solvent, so they don't by themselves say which density forms. ", "face": {"name": "bare Cu₂O(111)", "made": "The slab was cut from the bulk crystal, with 4 trilayers, of which the lowest 2 are held. Its back is bare and relaxed. It keeps the lattice constants of r²SCAN+rVV10, and was relaxed again in each layer's own cell.", "reference": "In some cells the clean face takes another form, which in rev-vdW-DF2 lowers its energy by 0.13 eV per nm², and changes its work function by -0.13 eV. The energies and changes of work function all count from that form, whose gain per area and vacuum level are from runs in one such cell.", "caveat": "This is the stoichiometric face, whose singly bonded Cu have sunk sideways, 1.6 Å from their sites, and move easily. A face without them may be more stable, and wasn't tried."}, "molecule": {"formula": "C₇H₅F₉O₂", "smiles": "OC(=O)CCC(F)(F)C(F)(F)C(F)(F)C(F)(F)F", "R": "1H,1H,2H,2H-perfluorohexyl"}, "equation": "R–COOH → RCOO* + H*", "notation": "* marks what is on the face, and a negative energy is downhill from the clean face and the gas. The H* is on one of the face's anions. A tilt is from the face's normal, and the thickness runs from the clean face's highest atom to each molecule's highest, both other than H, and is averaged over the cell's molecules. The change of work function is that of the vacuum level over the face, against that under the slab. It leaves out band bending.", "layers": [{"molecules_per_nm²": 3.23, "area_per_molecule_Å²": 31.0, "molecules_in_the_cell": 1, "k_points": "3×3", "energy_of_the_equation_per_molecule_eV": {"rev-vdW-DF2": -1.91, "r²SCAN+rVV10": -2.12, "optB88-vdW": -2.24, "BEEF-vdW": -1.78}, "energy_per_area_in_rev-vdW-DF2_eV_per_nm²": -6.2, "change_of_work_function_eV": {"rev-vdW-DF2": 0.36, "r²SCAN+rVV10": 0.33, "optB88-vdW": 0.37, "BEEF-vdW": 0.47}, "tilt_of_each_tail_degrees": [43], "thickness_Å": 9.2, "gauche_bonds_within_the_cell's_tails": 0, "each_molecule's_bonds_to_the_face_Å": ["O–Cu 1.87"], "packings_relaxed_with_the_potential": 216, "DFT's_other_packings_above_it_eV_per_molecule": [0.01, 0.01], "doubts": ["Some of these results are doubtful; see the notes after them."], "notes_on_the_results": {"doubts": ["Protons moved as it relaxed. In each cell the molecules have given none to the face, where by the equation they give 1. The values are of the relaxed structure.", "One of the face's Cu has moved by 1.7 Å under the layer, and the values include that change of the face."]}}, {"molecules_per_nm²": 2.15, "area_per_molecule_Å²": 46.5, "molecules_in_the_cell": 2, "k_points": "1×3", "energy_of_the_equation_per_molecule_eV": {"rev-vdW-DF2": -1.89, "r²SCAN+rVV10": -2.09, "optB88-vdW": -2.19, "BEEF-vdW": -1.71}, "energy_per_area_in_rev-vdW-DF2_eV_per_nm²": -4.1, "change_of_work_function_eV": {"rev-vdW-DF2": -0.33, "r²SCAN+rVV10": -0.35, "optB88-vdW": -0.33, "BEEF-vdW": -0.25}, "tilt_of_each_tail_degrees": [52, 90], "thickness_Å": 6.9, "gauche_bonds_within_the_cell's_tails": 0, "each_molecule's_bonds_to_the_face_Å": ["O–Cu 1.86", "O–Cu 1.85"], "packings_relaxed_with_the_potential": 430, "DFT's_other_packings_above_it_eV_per_molecule": [0.05, 0.1], "notes_on_the_results": {"doubts": ["Protons moved as it relaxed. In each cell the molecules have given 1 to the face, where by the equation they give 2. The values are of the relaxed structure.", "One of the face's Cu has moved by 1.4 Å under the layer, and the values include that change of the face."]}}, {"molecules_per_nm²": 1.61, "area_per_molecule_Å²": 62.0, "molecules_in_the_cell": 1, "k_points": "2×3", "energy_of_the_equation_per_molecule_eV": {"rev-vdW-DF2": -1.99, "r²SCAN+rVV10": -2.21, "optB88-vdW": -2.34, "BEEF-vdW": -1.82}, "energy_per_area_in_rev-vdW-DF2_eV_per_nm²": -3.2, "change_of_work_function_eV": {"rev-vdW-DF2": -0.46, "r²SCAN+rVV10": -0.48, "optB88-vdW": -0.46, "BEEF-vdW": -0.39}, "tilt_of_each_tail_degrees": [90], "thickness_Å": 4.8, "gauche_bonds_within_the_cell's_tails": 0, "each_molecule's_bonds_to_the_face_Å": ["O–Cu 1.85"], "packings_relaxed_with_the_potential": 222, "DFT's_other_packings_above_it_eV_per_molecule": [0.01, 0.04], "notes_on_the_results": {"doubts": ["One of the face's Cu has moved by 1.4 Å under the layer, and the values include that change of the face."]}}], "between_the_densities": {"molecules_per_nm²_with_the_lowest_energy_per_molecule": {"rev-vdW-DF2": 1.61, "r²SCAN+rVV10": 1.61, "optB88-vdW": 1.61, "BEEF-vdW": 1.61}, "one_density_is_within_0.05_eV_of_the_lowest_in_every_method": true, "energy_of_each_added_molecule_eV": {"from 1.61 to 2.15 per nm²": {"rev-vdW-DF2": -1.6, "r²SCAN+rVV10": -1.7, "optB88-vdW": -1.7, "BEEF-vdW": -1.4}, "from 2.15 to 3.23 per nm²": {"rev-vdW-DF2": -2.0, "r²SCAN+rVV10": -2.2, "optB88-vdW": -2.3, "BEEF-vdW": -1.9}}, "note": "An added molecule's energy is a small difference between two layers, which magnifies their errors several times."}, "structure_of_one_layer": {"molecules_per_nm²": 3.23, "cell_Å": [[2.991, -5.181, 0.0], [2.991, 5.181, 0.0], [0.0, 0.0, 36.0]], "atoms_Å": ["O 3.50 1.74 1.00 held", "Cu 0.98 -0.50 2.22 held", "Cu 2.12 2.66 1.72 held", "Cu 1.95 -2.58 1.63 held", "Cu 3.38 0.08 1.69 held", "O 3.50 -1.71 2.11 held", "O 2.84 -4.79 3.47 held", "Cu 3.04 -1.50 3.91 held", "Cu 4.33 1.22 4.16 held", "Cu 1.33 1.23 4.21 held", "Cu 2.77 3.87 4.25 held", "O 2.84 2.11 4.84 held", "O 2.76 -1.35 5.78", "Cu 2.79 2.06 6.67", "Cu 1.28 -0.49 6.54", "Cu 4.25 -0.50 6.55", "Cu 2.77 -3.07 6.54", "O 5.76 0.37 7.26", "O 2.75 2.06 8.51", "Cu 2.76 5.79 9.11", "Cu 4.20 -2.19 8.92", "Cu 4.29 3.00 8.90", "Cu 2.74 0.30 9.07", "O 2.75 -1.41 9.78", "O 2.71 -4.58 10.97", "C 2.61 -3.80 11.97", "O 2.62 -2.51 11.94", "C 2.51 -4.45 13.33", "C 3.91 -4.82 13.84", "C 3.80 -5.67 15.09", "F 3.27 -6.91 14.77", "F 2.95 -5.09 15.99", "C 5.17 -5.91 15.81", "F 5.74 -4.69 16.04", "F 5.98 -6.60 14.93", "C 5.12 -6.70 17.15", "F 4.59 -7.94 16.92", "F 4.31 -6.04 18.04", "C 6.49 -6.91 17.87", "F 6.30 -7.67 18.96", "F 7.02 -5.73 18.25", "F 7.38 -7.54 17.06", "H 2.02 -3.77 14.03", "H 1.90 -5.37 13.22", "H 4.49 -3.91 14.08", "H 4.47 -5.40 13.09", "H 2.70 -1.97 10.91"]}, "run_times": ["rev-vdW-DF2 relaxation of a molecule in VASP, with the learned potential PET-MAD-S choosing the steps, 2 runs (23 atoms): 776 to 960 s each on 32 vCPUs (AMD EPYC).", "single points of a molecule in VASP, in rev-vdW-DF2, optB88-vdW, BEEF-vdW (23 atoms): 309 s on 32 vCPUs (AMD EPYC).", "single points of a molecule in VASP, in r²SCAN+rVV10 (23 atoms): 320 s on 32 vCPUs (AMD EPYC).", "search over packings with the learned potential PET-MAD-S and D3, 14 runs (35 to 71 atoms): 181 to 857 s each on 16 vCPUs (AMD EPYC, Intel Xeon).", "rev-vdW-DF2 relaxation in VASP, with the learned potential PET-MAD-S choosing the steps, 7 runs (24 to 48 atoms): 907 to 4,913 s each on 16 vCPUs (AMD EPYC, Intel Xeon).", "single points in VASP, in rev-vdW-DF2, optB88-vdW, BEEF-vdW, 3 runs (24 to 48 atoms): 670 to 1,146 s each on 16 vCPUs (AMD EPYC, Intel Xeon).", "single points in VASP, in r²SCAN+rVV10, 6 runs (24 to 118 atoms): 270 to 1,495 s each on 32 vCPUs (AMD EPYC, Intel Xeon).", "single points in VASP, in rev-vdW-DF2, with spin (47 atoms): 407 s on 16 vCPUs (AMD EPYC).", "search over packings with the learned potential PET-MAD-S and D3, 7 runs (94 to 118 atoms): 814 to 2,607 s each on 32 vCPUs (AMD EPYC, Intel Xeon).", "rev-vdW-DF2 relaxation in VASP, with the learned potential PET-MAD-S choosing the steps, 9 runs (71 to 118 atoms): 1,325 to 4,613 s each on 32 vCPUs (AMD EPYC, Intel Xeon).", "single points in VASP, in rev-vdW-DF2, optB88-vdW, BEEF-vdW, 3 runs (71 to 118 atoms): 1,324 to 3,204 s each on 32 vCPUs (AMD EPYC).", "single points in VASP, in rev-vdW-DF2, with spin, 2 runs (71 to 118 atoms): 554 to 1,467 s each on 32 vCPUs (AMD EPYC)."]}